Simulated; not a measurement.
{"material": "Pnma LaCrO₃(110) on Pnnm FeSe₂(001)", "family": "junctions of semiconductors and insulators", "design": {"substrate": "FeSe2", "film": "LaCrO3", "fit": 1}, "method": "One abrupt interface between two stoichiometric slabs in vacuum, at 0 K, with the film strained to the substrate. Indices are on the axes of each space group's standard setting. Each crystal was relaxed beforehand in r²SCAN+rVV10 in VASP. The learned potential PET-MAD ranked its faces and endings, and with D3 chose the arrangement, and but for magnetic metals and some other magnets set the film's thinning and inner displacements and each slab's far face, which DFT holds as they are. r²SCAN+rVV10 in our DFT code (PAW, 480 eV, dipole correction) relaxed up to 6 Å on each side of the interface, and the same atoms of each slab alone, for up to three pairs of endings. The values are those of the pair with the highest work of separation less the cost of its two cuts, which is the potential's less what the bare slabs gain in DFT. Band edges are those of the unstrained bulk crystals in HSE06, plus any spin–orbit shift, lined up by the atoms' potentials in each slab's middle, and followed to the interface along any field there. The spin–orbit shifts of FeSe₂ are from r²SCAN in VASP.", "check_against_measurements": {"summary": "The valence offsets were compared with published measurements on 103 pairs, whatever face was measured, and the conduction offsets on 40, many of them derived from measured gaps. They were 0.91 and 0.93 eV off (root mean square). Half of the valence offsets were within 0.38 eV, but 19 missed by over 1 eV, and the worst by 3.9 eV. Sorted afterwards, those with a face that is said to be made neutral by a partly filled plane, or with a warning of a field, did no better than predicting no change, and those with a gap of over 6 eV were about 1.2 eV off. The work and the dipole are unchecked. About a fifth of the library was added after this comparison: most of its magnets, ordered alloys and semimetals, every crystal of over 24 atoms, and those with Pr, Nd or a noble gas.", "properties": {"valence offset": {"bar": "missed, with a mean error in a change of 0.92 eV, against a bar of 0.35 and 1.76 for predicting no change", "least_change_taken_as_resolved": "0.95 eV"}, "conduction offset": {"bar": "missed, with a mean error in a change of 0.70 eV, against a bar of 0.35 and 1.42 for predicting no change", "least_change_taken_as_resolved": "0.95 eV"}}}, "warnings": ["HSE06 can miss a magnet's gap by over 1 eV. It makes those of iron(III)'s and chromium(III)'s oxides too wide, and those of manganese(II)'s compounds too narrow.", "Nothing tests how far the two crystals would react in time, or whether this interface could be grown. Other faces, endings or oxygen contents can give very different values."], "caution": "Some of these results are doubtful; see the notes after them.", "substrate": {"formula": "FeSe2", "space_group": "Pnnm", "lattice_lengths_A": [4.77, 5.745, 3.572], "face": "(001)", "cells_in_the_ending": 1, "outer_planes_before_relaxing": "FeSe₂, FeSe₂ at 1.8 Å", "on_the_relaxed_bare_face": "each element's outermost atom lies at a depth of 0.0 Å for Se and 0.3 Å for Fe", "hse06_gap_eV": 1.55, "r2scan_rvv10_gap_without_spin_orbit_coupling_eV": 0.79, "spin_orbit_coupling_included": true, "bare_ionisation_energy_eV": 5.61, "bare_electron_affinity_eV": 4.06}, "film": {"formula": "LaCrO3", "space_group": "Pnma", "lattice_lengths_A": [5.47, 7.74, 5.513], "face": "(110)", "cells_in_the_ending": 1, "outer_planes_before_relaxing": "LaO₂, O at 0.3 Å, Cr₂ at 1.2 Å, LaO₃ at 2.2 Å (the cut goes through a plane of La₂O₅, and leaves it partly filled, with LaO₂)", "on_the_relaxed_bare_face": "each element's outermost atom lies at a depth of 0.0 Å for O, 0.0 Å for La and 1.0 Å for Cr", "space_group_note": "The group is that without the spins. The cell was relaxed in a magnetic order of lower symmetry.", "note": "The lattice lengths are the unstrained crystal's, and the bare levels the strained film's.", "hse06_gap_eV": 4.41, "r2scan_rvv10_gap_without_spin_orbit_coupling_eV": 2.45, "spin_orbit_coupling_included": false, "bare_ionisation_energy_eV": 5.76, "bare_electron_affinity_eV": 1.35}, "fit": "1 cell of LaCrO₃(110) on 2 of FeSe₂(001), with [001] along [010], in 54.8 Å² and 168 atoms; the film is strained by +4.2% and +0.7% in the plane and −1.6% along its normal", "values": {"valence_offset_eV": -1.22, "conduction_offset_eV": 1.64, "work_of_separation_J_per_m2": 1.54, "shortest_distance_across_A": 1.94, "interface_dipole_eV": -1.07, "alignment": "straddling (type I), with the lower conduction edge in FeSe₂ and the higher valence edge in FeSe₂"}, "standard_errors": {}, "definitions": {"valence_offset_eV": "The film's valence edge less the substrate's.", "conduction_offset_eV": "The film's conduction edge less the substrate's.", "work_of_separation_J_per_m2": "The energy to part the interface into two relaxed slabs, with the film still strained.", "shortest_distance_across_A": "The shortest distance between an atom of the substrate and one of the film.", "interface_dipole_eV": "How far joining raises the film's levels against the substrate's, from where a common vacuum level puts them."}, "search": ["the learned potential PET-MAD, with D3's dispersion, relaxed 48 placings of 3 pairs of endings, and has a work of separation of 0.97 J/m² for this one", "FeSe₂ ends, before relaxing and in one cell of its face, in FeSe₂, FeSe₂ at 1.8 Å", "LaCrO₃ ends, before relaxing and in one cell of its face, in LaO₂, O at 0.3 Å, Cr₂ at 1.2 Å, LaO₃ at 2.2 Å (the cut goes through a plane of La₂O₅, and leaves it partly filled, with LaO₂)", "the potential has no spin, and was given Ga in place of Cr"], "other_endings": ["in the same DFT with LaCrO₃ ending in LaO₂, O at 0.4 Å, Cr₂ at 1.2 Å, LaO₃ at 2.2 Å (the cut goes through a plane of La₂O₅, and leaves it partly filled, with LaO₂), which ranks 0.12 J/m² behind: valence offset −1.54 eV, conduction offset +1.32 eV, dipole −1.35 eV and work of separation 1.46 J/m², with a bare ionisation energy of 5.80 eV for LaCrO₃ and O–Fe nearest across (its joined cell's furthest atom, of O, moved 2.17 Å; less sure, for states deep in a bare slab's gap and a rearranged joined cell)", "in the same DFT with LaCrO₃ ending in LaO, O₂ at 0.3 Å, Cr₂ at 1.4 Å, LaO₃ at 2.4 Å (the cut goes through a plane of LaO₃, and leaves it partly filled, with LaO), which ranks 0.22 J/m² behind: valence offset −1.58 eV, conduction offset +1.27 eV, dipole −1.43 eV and work of separation 1.35 J/m², with a bare ionisation energy of 5.76 eV for LaCrO₃ and O–Fe nearest across (its joined cell's furthest atom, of O, moved 0.60 Å; less sure, for states deep in a bare slab's gap)"], "bonding": "shortest distance across 1.94 Å (O–Fe, the film's atom first); contacts within 1.17 times their covalent radii and 0.7 Å of both atoms' shortest: O–Fe 5.5 per nm² at 1.94–2.10 Å, Cr–Se 3.6 per nm² at 2.72–2.78 Å, La–Se 7.3 per nm² at 2.77–3.58 Å", "magnetism": ["bulk LaCrO₃ is antiferromagnetic, with 2.7 µB on Cr, which came lowest from 4 collinear starts in VASP's r²SCAN before it was relaxed, by 28 meV for each magnetic atom; longer and non-collinear orders weren't tried, and the real crystal's may differ", "in our DFT code's spheres, which differ from VASP's, its magnetic atoms nearest the interface have 2.3 µB on Cr, against 2.1 to 2.2 µB on Cr at the bare face; inside the slab they have 2.3 to 2.4 µB on Cr", "LaCrO₃'s cells are counted as magnetic ones, and its slab's moments needn't cancel", "LaCrO₃'s edges leave out spin–orbit coupling", "with spins started as in the bulk, the joined cell has −6.0 µB, and its parts −6.0"], "moments_of_the_structures_atoms_bohr_magnetons": [0.0, 0.0, 0.0, -0.06, 0.01, 0.01, 0.0, 0.0, 0.0, -0.0, 0.0, 0.0, -0.0, -0.0, -0.0, -0.0, -0.0, -0.0, 0.0, 0.0, 0.0, -0.0, -0.0, -0.0, 0.0, -0.0, 0.0, 0.0, -0.0, -0.0, 0.01, -0.0, -0.0, 0.05, 0.0, 0.0, -0.03, 0.01, 0.02, -0.0, -0.0, -0.0, 0.06, -0.01, -0.01, -0.0, -0.0, -0.0, 0.0, -0.0, -0.0, 0.0, 0.0, 0.0, 0.0, 0.0, 0.0, -0.0, -0.0, -0.0, 0.0, -0.0, 0.0, -0.0, -0.0, -0.0, 0.01, -0.0, -0.0, -0.05, -0.0, 0.0, 0.04, -0.02, 0.0, 0.03, -0.0, -0.0, -0.03, -0.04, -0.02, -0.04, -2.14, -2.1, -0.05, -0.01, -0.0, -0.0, -0.02, 0.03, -0.01, -0.01, 2.29, 2.32, 0.0, -0.0, 0.01, -0.0, -0.01, 0.01, -0.0, -0.02, -2.35, -2.31, 0.0, 0.0, -0.0, 0.0, 0.0, 0.0, -0.0, -0.0, 2.33, 2.33, -0.0, 0.0, 0.0, 0.0, 0.0, -0.0, 0.0, 0.0, -2.35, -2.35, 0.0, -0.0, -0.0, 0.0, 0.0, 0.0, 0.0, -0.0, 2.33, 2.33, -0.0, -0.0, 0.0, 0.0, 0.0, -0.0, 0.0, -0.0, -2.34, -2.33, -0.01, -0.0, 0.01, 0.01, -0.0, 0.01, -0.0, -0.0, 2.28, 2.31, -0.01, -0.0, -0.0, -0.0, 0.0, 0.0, -0.0, -0.02, -2.27, -2.28, -0.04, -0.0, -0.04, 0.02], "structure": {"cell_A": [[0.0, 5.745, 0.0], [-9.541, 0.0, 0.0], [0.0, 0.0, 56.0]], "symbols": "Fe Se Se Fe Se Se Fe Se Se Fe Se Se Fe Se Se Fe Se Se Fe Se Se Fe Se Se Fe Se Se Fe Se Se Fe Se Se Fe Se Se Fe Se Se Fe Se Se Fe Se Se Fe Se Se Fe Se Se Fe Se Se Fe Se Se Fe Se Se Fe Se Se Fe Se Se Fe Se Se Fe Se Se Fe Se Se Fe Se Se O O La O Cr Cr O La O O O O La O Cr Cr O La O O O O La O Cr Cr O La O O O O La O Cr Cr O La O O O O La O Cr Cr O La O O O O La O Cr Cr O La O O O O La O Cr Cr O La O O O O La O Cr Cr O La O O O O La O Cr Cr O La O O", "substrate_atoms": 78, "positions_from_the_learned_potential_A": [[-4.77, 5.74, 7.01], [-0.96, 3.68, 6.71], [-3.81, 2.06, 6.72], [-2.38, 2.87, 8.5], [-3.38, 4.96, 8.57], [-1.39, 0.78, 8.57], [-4.77, 5.74, 10.31], [-1.02, 3.62, 10.3], [-3.75, 2.13, 10.3], [-2.39, 2.87, 12.09], [-3.4, 4.99, 12.09], [-1.37, 0.75, 12.09], [-4.77, 0.0, 13.88], [-1.02, 3.62, 13.88], [-3.75, 2.12, 13.88], [-2.39, 2.87, 15.66], [-3.4, 4.99, 15.66], [-1.37, 0.75, 15.66], [-4.77, 0.0, 17.45], [-1.02, 3.62, 17.45], [-3.75, 2.12, 17.45], [-2.39, 2.87, 19.24], [-3.4, 4.99, 19.24], [-1.37, 0.75, 19.24], [-4.77, 0.0, 21.02], [-1.02, 3.62, 21.02], [-3.75, 2.12, 21.02], [-2.39, 2.87, 22.81], [-3.4, 4.99, 22.81], [-1.37, 0.75, 22.81], [-4.75, 0.02, 24.59], [-1.02, 3.62, 24.62], [-3.73, 2.13, 24.63], [-2.32, 2.88, 26.48], [-3.3, 5.08, 26.43], [-1.31, 0.76, 26.43], [-4.83, 0.14, 28.23], [-0.94, 3.62, 28.24], [-3.73, 2.15, 28.32], [-9.54, 5.74, 7.01], [-5.73, 3.68, 6.71], [-8.58, 2.06, 6.72], [-7.15, 2.87, 8.5], [-8.15, 4.96, 8.57], [-6.16, 0.78, 8.57], [-9.54, 5.74, 10.31], [-5.79, 3.62, 10.3], [-8.52, 2.13, 10.3], [-7.16, 2.87, 12.09], [-8.17, 4.99, 12.09], [-6.14, 0.75, 12.09], [0.0, 0.0, 13.88], [-5.79, 3.62, 13.88], [-8.52, 2.12, 13.88], [-7.16, 2.87, 15.66], [-8.17, 4.99, 15.66], [-6.14, 0.75, 15.66], [0.0, 0.0, 17.45], [-5.79, 3.62, 17.45], [-8.52, 2.12, 17.45], [-7.16, 2.87, 19.24], [-8.17, 4.99, 19.24], [-6.14, 0.75, 19.24], [0.0, 0.0, 21.02], [-5.79, 3.62, 21.02], [-8.52, 2.12, 21.02], [-7.16, 2.87, 22.81], [-8.17, 4.99, 22.81], [-6.14, 0.75, 22.81], [-9.52, 5.74, 24.6], [-5.8, 3.63, 24.5], [-8.54, 2.12, 24.59], [-7.17, 2.86, 26.35], [-8.16, 4.98, 26.36], [-6.11, 0.79, 26.37], [-9.4, 5.62, 28.09], [-5.38, 3.74, 27.38], [-8.55, 2.06, 28.26], [-4.03, 2.77, 49.1], [-5.86, 0.3, 49.29], [-6.08, 3.79, 49.14], [-8.2, 2.6, 49.14], [-4.56, 1.13, 48.32], [-9.23, 3.57, 48.03], [-0.86, 4.91, 47.56], [-2.95, 3.56, 47.12], [-5.76, 2.04, 47.1], [-7.7, 4.25, 47.11], [-3.09, 1.03, 47.12], [-4.98, 4.76, 47.04], [-7.8, 0.9, 47.21], [-0.4, 2.2, 46.93], [-6.17, 3.65, 45.98], [-1.4, 0.67, 46.17], [-2.35, 4.98, 45.17], [-4.53, 0.68, 45.04], [-7.35, 2.36, 45.01], [-9.33, 0.29, 45.05], [-4.61, 3.15, 44.86], [-6.61, 5.19, 44.81], [-9.45, 3.6, 44.83], [-2.02, 2.09, 44.76], [-7.79, 0.72, 43.84], [-3.02, 3.6, 43.84], [-3.98, 5.14, 43.0], [-6.15, 3.61, 42.81], [-8.9, 2.02, 42.81], [-1.39, 4.01, 42.79], [-6.21, 1.14, 42.72], [-8.26, 4.91, 42.67], [-1.49, 0.74, 42.68], [-3.62, 2.28, 42.48], [-9.38, 3.6, 41.65], [-4.61, 0.72, 41.65], [-5.59, 4.91, 40.81], [-7.74, 0.71, 40.61], [-0.95, 2.28, 40.62], [-3.01, 0.3, 40.57], [-7.83, 3.18, 40.5], [-0.32, 5.17, 40.48], [-3.06, 3.58, 40.48], [-5.23, 2.05, 40.29], [-1.43, 0.72, 39.45], [-6.2, 3.6, 39.45], [-7.16, 5.14, 38.61], [-9.33, 3.61, 38.42], [-2.53, 2.02, 38.42], [-4.56, 4.01, 38.4], [-9.39, 1.14, 38.33], [-1.9, 4.91, 38.28], [-4.66, 0.74, 38.28], [-6.8, 2.28, 38.09], [-3.02, 3.6, 37.25], [-7.79, 0.72, 37.25], [-8.77, 4.91, 36.42], [-1.37, 0.71, 36.22], [-4.13, 2.28, 36.23], [-6.19, 0.3, 36.18], [-1.47, 3.18, 36.11], [-3.5, 5.17, 36.08], [-6.24, 3.58, 36.08], [-8.41, 2.05, 35.9], [-4.62, 0.71, 35.03], [-9.39, 3.6, 35.07], [-0.81, 5.11, 34.14], [-2.93, 3.6, 34.03], [-5.78, 1.99, 34.0], [-7.79, 3.99, 34.01], [-3.05, 1.13, 33.87], [-5.05, 4.83, 33.92], [-7.91, 0.75, 33.89], [-0.5, 2.28, 33.7], [-6.21, 3.59, 32.96], [-1.46, 0.81, 32.72], [-2.38, 4.95, 31.92], [-4.53, 0.66, 31.72], [-7.48, 2.34, 31.74], [-9.32, 0.4, 31.84], [-4.7, 3.11, 31.74], [-6.69, 5.17, 31.86], [-0.02, 3.75, 31.75], [-2.08, 2.28, 31.46], [-7.71, 0.63, 30.68], [-3.14, 3.64, 30.7], [-4.12, 4.97, 29.83], [-6.38, 3.55, 29.95], [-6.08, 1.04, 29.72], [-8.34, 4.92, 29.65]], "relaxed_positions_A": [[-4.77, 5.74, 7.01], [-0.96, 3.68, 6.71], [-3.81, 2.06, 6.72], [-2.38, 2.87, 8.5], [-3.38, 4.96, 8.57], [-1.39, 0.78, 8.57], [-4.77, 5.74, 10.31], [-1.02, 3.62, 10.3], [-3.75, 2.13, 10.3], [-2.39, 2.87, 12.09], [-3.4, 4.99, 12.09], [-1.37, 0.75, 12.09], [-4.77, 0.0, 13.88], [-1.02, 3.62, 13.88], [-3.75, 2.12, 13.88], [-2.39, 2.87, 15.66], [-3.4, 4.99, 15.66], [-1.37, 0.75, 15.66], [-4.77, 0.0, 17.45], [-1.02, 3.62, 17.45], [-3.75, 2.12, 17.45], [-2.39, 2.87, 19.24], [-3.4, 4.99, 19.24], [-1.37, 0.75, 19.24], [-4.77, 0.0, 21.02], [-1.02, 3.62, 21.02], [-3.75, 2.12, 21.02], [-2.39, 2.87, 22.81], [-3.4, 4.99, 22.81], [-1.37, 0.75, 22.81], [-4.76, 0.02, 24.58], [-1.02, 3.63, 24.62], [-3.73, 2.13, 24.63], [-2.31, 2.9, 26.49], [-3.31, 5.08, 26.43], [-1.31, 0.77, 26.44], [-4.85, 0.16, 28.27], [-1.0, 3.65, 28.3], [-3.72, 2.16, 28.37], [-9.54, 5.74, 7.01], [-5.73, 3.68, 6.71], [-8.58, 2.06, 6.72], [-7.15, 2.87, 8.5], [-8.15, 4.96, 8.57], [-6.16, 0.78, 8.57], [-9.54, 5.74, 10.31], [-5.79, 3.62, 10.3], [-8.52, 2.13, 10.3], [-7.16, 2.87, 12.09], [-8.17, 4.99, 12.09], [-6.14, 0.75, 12.09], [0.0, 0.0, 13.88], [-5.79, 3.62, 13.88], [-8.52, 2.12, 13.88], [-7.16, 2.87, 15.66], [-8.17, 4.99, 15.66], [-6.14, 0.75, 15.66], [0.0, 0.0, 17.45], [-5.79, 3.62, 17.45], [-8.52, 2.12, 17.45], [-7.16, 2.87, 19.24], [-8.17, 4.99, 19.24], [-6.14, 0.75, 19.24], [0.0, 0.0, 21.02], [-5.79, 3.62, 21.02], [-8.52, 2.12, 21.02], [-7.16, 2.87, 22.81], [-8.17, 4.99, 22.81], [-6.14, 0.75, 22.81], [-9.52, 5.74, 24.6], [-5.8, 3.63, 24.5], [-8.54, 2.12, 24.59], [-7.16, 2.86, 26.31], [-8.15, 4.98, 26.34], [-6.14, 0.79, 26.36], [-9.4, 5.62, 28.2], [-5.4, 3.75, 27.37], [-8.56, 2.06, 28.38], [-4.05, 2.77, 49.05], [-5.89, 0.31, 49.24], [-6.11, 3.79, 49.09], [-8.23, 2.6, 49.1], [-4.59, 1.14, 48.27], [-9.26, 3.58, 47.98], [-0.89, 4.92, 47.51], [-2.98, 3.56, 47.07], [-5.79, 2.04, 47.05], [-7.73, 4.25, 47.06], [-3.12, 1.04, 47.07], [-5.01, 4.76, 46.99], [-7.83, 0.9, 47.16], [-0.43, 2.2, 46.88], [-6.2, 3.66, 45.93], [-1.42, 0.67, 46.12], [-2.38, 4.98, 45.12], [-4.56, 0.69, 44.99], [-7.38, 2.36, 44.96], [-9.36, 0.29, 45.0], [-4.64, 3.16, 44.81], [-6.64, 5.19, 44.76], [-9.47, 3.6, 44.78], [-2.05, 2.1, 44.72], [-7.82, 0.73, 43.8], [-3.05, 3.6, 43.8], [-4.01, 5.15, 42.95], [-6.18, 3.61, 42.76], [-8.92, 2.02, 42.76], [-1.41, 4.02, 42.74], [-6.24, 1.14, 42.67], [-8.29, 4.91, 42.62], [-1.51, 0.74, 42.63], [-3.65, 2.28, 42.43], [-9.41, 3.6, 41.6], [-4.64, 0.73, 41.6], [-5.62, 4.92, 40.76], [-7.77, 0.71, 40.57], [-0.98, 2.28, 40.57], [-3.04, 0.31, 40.53], [-7.86, 3.18, 40.46], [-0.35, 5.17, 40.43], [-3.09, 3.58, 40.43], [-5.26, 2.05, 40.24], [-1.46, 0.73, 39.4], [-6.23, 3.6, 39.4], [-7.19, 5.15, 38.56], [-9.36, 3.61, 38.37], [-2.56, 2.02, 38.37], [-4.59, 4.02, 38.35], [-9.41, 1.14, 38.28], [-1.93, 4.91, 38.23], [-4.69, 0.74, 38.23], [-6.83, 2.28, 38.04], [-3.04, 3.6, 37.2], [-7.82, 0.73, 37.2], [-8.8, 4.92, 36.37], [-1.4, 0.71, 36.17], [-4.16, 2.28, 36.18], [-6.22, 0.31, 36.13], [-1.5, 3.18, 36.06], [-3.53, 5.17, 36.04], [-6.27, 3.58, 36.03], [-8.44, 2.05, 35.85], [-4.63, 0.71, 35.0], [-9.41, 3.59, 35.02], [-0.83, 5.11, 34.1], [-2.98, 3.57, 33.96], [-5.76, 2.02, 33.97], [-7.78, 4.02, 33.99], [-3.06, 1.12, 33.87], [-5.07, 4.85, 33.88], [-7.88, 0.75, 33.85], [-0.49, 2.26, 33.69], [-6.23, 3.6, 32.91], [-1.44, 0.78, 32.74], [-2.37, 4.9, 31.88], [-4.48, 0.66, 31.7], [-7.44, 2.39, 31.79], [-9.32, 0.37, 31.82], [-4.61, 3.14, 31.72], [-6.7, 5.24, 31.82], [-0.03, 3.72, 31.75], [-2.06, 2.2, 31.51], [-7.74, 0.67, 30.64], [-3.09, 3.6, 30.59], [-4.16, 4.98, 29.83], [-6.35, 3.57, 29.97], [-6.08, 1.05, 29.71], [-8.33, 4.91, 29.65]], "largest_force_eV_per_A": 0.047}, "notes_on_the_results": {"warnings": ["Alone, the slab of FeSe₂ has states deep in its gap, as a face that isn't fully reconstructed does. Its bare levels, the dipole and the work may therefore be far from a real surface's, and so may the line-up where the crystals hardly bond.", "Alone, the slab of LaCrO₃ has states deep in its gap, as a face that isn't fully reconstructed does. Its bare levels, the dipole and the work may therefore be far from a real surface's, and so may the line-up where the crystals hardly bond.", "The comparison with measurements had no search of the whole zone, and took every spin–orbit shift from r²SCAN, so it doesn't test how the edges of FeSe₂ are found here."]}, "run_times": ["structure search with the learned potential PET-MAD and D3 (168 atoms): 598 s on 16 vCPUs (AMD EPYC).", "r²SCAN+rVV10 potentials and edges of a bulk crystal in our DFT code, 2 runs (6 to 20 atoms): 6 to 41 s each on 16 vCPUs (AMD EPYC, Intel Xeon).", "HSE06 band edges of a bulk crystal in our DFT code, 2 runs (6 to 20 atoms): 12 to 23 s each on 16 vCPUs (AMD EPYC).", "r²SCAN+rVV10 relaxation of a slab in our DFT code, 3 runs (168 atoms): 2,101 to 3,731 s each on 60 vCPUs (AMD EPYC, Intel Xeon).", "r²SCAN+rVV10 single point of a slab in our DFT code, 2 runs (168 atoms): 490 to 614 s each on 60 vCPUs (AMD EPYC, Intel Xeon).", "r²SCAN+rVV10 relaxation of a slab in our DFT code, 5 runs (78 to 168 atoms): 201 to 3,988 s each on 16 vCPUs (AMD EPYC, Intel Xeon).", "r²SCAN+rVV10 single point of a slab in our DFT code, 5 runs (78 to 168 atoms): 68 to 949 s each on 16 vCPUs (AMD EPYC, Intel Xeon).", "r²SCAN+rVV10 relaxation of a slab in our DFT code (168 atoms): 23,708 s on 16 vCPUs (AMD EPYC).", "r²SCAN+rVV10 relaxation of a slab in our DFT code (168 atoms): 15,710 s on 16 vCPUs (AMD EPYC).", "r²SCAN+rVV10 single point of a slab in our DFT code, with no result as it stopped with an error, 4 runs: 11,220 to 19,519 s each on 16 vCPUs (AMD EPYC, Intel Xeon).", "HSE06 band edges of FeSe₂, at listed points and over the zone, in our DFT code (6 atoms): 11 s on 16 vCPUs (AMD EPYC).", "HSE06 band edges of LaCrO₃, at listed points and over the zone, in our DFT code (20 atoms): 40 s on 16 vCPUs (Intel Xeon)."]}